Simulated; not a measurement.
{"property": "segregation of a dopant, solute or vacancy to a planar fault", "host": "Nb", "host_structure": "bcc", "fault": "coherent twin boundary on (1 1 2)", "guest": "Ti on a site of Nb", "series": ["Guests on sites of Nb at the coherent twin boundary on (1 1 2) in bcc Nb"], "definition": "A segregation energy is that of the cell with the guest at a site, less that with it at the reference, 8.8 Å from the fault's middle. A negative one means that the fault binds the guest. The crystal is mirrored across the boundary. As the clean fault relaxed, its two sides moved 0.5 Å sideways from the ideal structure's.", "method": "r²SCAN, with plane waves and PAW, in a fixed periodic cell of 156 sites, in which the faults lie 18 Å apart and the guest 9.3 Å from its images. The learned potential PET-MAD, which knows no charge, relaxed 15 starts, with the guest or its neighbours pushed off each site. r²SCAN relaxed every atom, from each ideal site, keeping each start's symmetry, with each grain's centre held sideways. The plane waves faded out smoothly about a cutoff of 360 eV, with Gaussian smearing of 0.2 eV, and energies are taken to zero width. It was relaxed on 4×4×1 k-points, and its energy is on 7×6×2 (generalised). The DFT code's search for lower electronic states ran on each final structure, on the coarser mesh, and included magnetic ones. PBEsol and RPBE repeated the main sites as single points on r²SCAN's structures, at 330 and 330 eV. The structures were scaled by 0.991 for PBEsol and 1.008 for RPBE, which brings the pure host to that functional's own volume. There is no spin–orbit coupling, and no vibration or temperature. Neighbours are listed out to 3.49 Å, or to 1.22 times the nearest one's distance if that is more.", "known_errors": "These segregation energies haven't been checked against measurements. Wider or longer cells, or denser k-meshes, moved the energies of ten substitutional solutes in nonmagnetic elemental metals by 0.005 eV (5%) on average, and at most by 0.02. Larger cells weren't tried in compounds. A search with three times the starts and no symmetry changed one of 13 cases drawn at random, none of them an interstitial, by over 0.01 eV. That was Ni in TiN, by 0.06, which can leave its site in several directions. A metal's expansion is an estimate, corrected by the finer mesh's stress and a guessed stiffness, and can differ by 0.05 Å from its relaxed structure's.", "segregation_energy_on_the_site_nearest_the_fault's_middle_eV": {"r2SCAN": -0.116, "PBEsol": -0.117, "RPBE": -0.109}, "agreement": "The methods agree on the sign. They span 0.008, or 7% of their mean size.", "sites": [{"height_ang": -0.68, "segregation_energy_eV": {"r2SCAN": -0.116, "PBEsol": -0.117, "RPBE": -0.109}, "r2SCAN": {"without_the_guest": {"neighbours_ang": "1 Nb at 2.805, 2 Nb at 2.842, 2 Nb at 2.861, 1 Nb at 2.908, 4 Nb at 3.060, 1 Nb at 3.242, 2 Nb at 3.380", "bader_charge_e": 0.01}, "neighbours_ang": "1 Nb at 2.799, 2 Nb at 2.833, 1 Nb at 2.875, 1 Nb at 2.880, 1 Nb at 2.892, 2 Nb at 3.035, 2 Nb at 3.042, 1 Nb at 3.202, 2 Nb at 3.357", "move_off_the_site_ang": 0.02, "bader_charge_e": 0.92, "segregation_on_the_coarser_mesh_eV": -0.111}}, {"height_ang": -2.06, "segregation_energy_eV": {"r2SCAN": -0.009, "PBEsol": -0.015, "RPBE": -0.016}, "r2SCAN": {"without_the_guest": {"neighbours_ang": "1 Nb at 2.805, 1 Nb at 2.829, 4 Nb at 2.844, 2 Nb at 2.861, 1 Nb at 3.287, 2 Nb at 3.299, 2 Nb at 3.380", "bader_charge_e": -0.03}, "neighbours_ang": "1 Nb at 2.826, 1 Nb at 2.835, 2 Nb at 2.841, 3 Nb at 2.865, 1 Nb at 2.889, 1 Nb at 3.210, 2 Nb at 3.254, 2 Nb at 3.352", "move_off_the_site_ang": 0.04, "bader_charge_e": 0.88, "segregation_on_the_coarser_mesh_eV": -0.01}}, {"height_ang": -3.38, "segregation_energy_eV": {"r2SCAN": -0.011}, "r2SCAN": {"without_the_guest": {"neighbours_ang": "2 Nb at 2.846, 1 Nb at 2.851, 2 Nb at 2.861, 2 Nb at 2.866, 1 Nb at 2.908, 1 Nb at 3.242, 2 Nb at 3.289, 2 Nb at 3.299, 1 Nb at 3.320", "bader_charge_e": 0.02}, "neighbours_ang": "2 Nb at 2.847, 1 Nb at 2.862, 4 Nb at 2.877, 1 Nb at 2.918, 1 Nb at 3.195, 2 Nb at 3.244, 2 Nb at 3.256, 1 Nb at 3.290", "move_off_the_site_ang": 0.02, "bader_charge_e": 0.94, "segregation_on_the_coarser_mesh_eV": -0.008}}, {"height_ang": -7.44, "segregation_energy_eV": {"r2SCAN": -0.021}, "r2SCAN": {"without_the_guest": {"neighbours_ang": "5 Nb at 2.859, 3 Nb at 2.866, 1 Nb at 3.295, 4 Nb at 3.304, 1 Nb at 3.319", "bader_charge_e": 0.0}, "neighbours_ang": "4 Nb at 2.869, 3 Nb at 2.874, 1 Nb at 2.879, 3 Nb at 3.253, 2 Nb at 3.267, 1 Nb at 3.281", "move_off_the_site_ang": 0.01, "bader_charge_e": 0.93, "segregation_on_the_coarser_mesh_eV": -0.024}}, {"height_ang": -8.78, "role": "the reference", "stands_at_eV": 0.0, "r2SCAN": {"without_the_guest": {"neighbours_ang": "8 Nb at 2.861, 6 Nb at 3.305", "bader_charge_e": 0.0}, "neighbours_ang": "4 Nb at 2.868, 4 Nb at 2.875, 6 Nb at 3.262", "move_off_the_site_ang": 0.0, "bader_charge_e": 0.93}}], "relaxation_volume_at_the_reference_from_the_cell's_pressure_r2SCAN_ang3": -1.0, "clean_fault_r2SCAN": {"energy_mJ_per_m2": 239, "expansion_along_the_normal_ang": 0.03, "volume_for_each_site_ang3": 18.06}, "perfect_crystal_r2SCAN": {"space_group": "Im-3m (229)", "unstrained_cell_to_which_the_indices_refer": {"a_ang": 3.304, "b_ang": 3.304, "c_ang": 3.304, "alpha": 90.0, "beta": 90.0, "gamma": 90.0}, "bulk_modulus_at_fixed_shape_and_sites_GPa": 174}, "structures_r2SCAN": {"about": "The atoms are those nearest the guest, in Å from it, with z along the fault's normal.", "cell_ang": [[0.0, -9.344, 0.0], [8.583, 4.672, 0.0], [0.0, 0.0, 35.13]], "at_a_height_of_-0.68_ang": ["Ti 0.000 0.000 0.000", "Nb -0.590 0.000 2.736", "Nb 0.850 -2.330 -1.369", "Nb 0.850 2.330 -1.369", "Nb 2.875 0.000 0.015", "Nb -2.880 0.000 0.014", "Nb -1.082 0.000 -2.682", "Nb 1.433 -2.311 1.347", "Nb 1.433 2.311 1.347", "Nb -1.426 2.313 1.369", "Nb -1.426 -2.313 1.369", "Nb 1.779 0.000 -2.663", "Nb -2.007 2.323 -1.359", "Nb -2.007 -2.323 -1.359", "Nb 2.287 0.000 2.752", "Nb -3.458 0.000 2.750", "Nb 3.709 -2.337 -1.368", "Nb 3.709 2.337 -1.368", "Nb -0.102 -2.334 -4.034", "Nb -0.102 2.334 -4.034", "Nb 0.003 4.672 0.002", "Nb 0.355 -2.328 4.067", "Nb 0.355 2.328 4.067", "Nb -3.938 0.000 -2.694", "Nb -4.287 2.335 1.374", "Nb -4.287 -2.335 1.374"], "at_the_reference": ["Ti 0.000 0.000 0.000", "Nb 0.951 -2.345 -1.349", "Nb -0.951 2.345 1.349", "Nb 0.951 2.345 -1.349", "Nb -0.951 -2.345 1.349", "Nb 2.874 0.000 0.002", "Nb -2.874 0.000 -0.002", "Nb 0.956 0.000 2.711", "Nb -0.956 0.000 -2.711", "Nb 1.887 -2.305 1.328", "Nb -1.887 2.305 -1.328", "Nb 1.887 2.305 1.328", "Nb -1.887 -2.305 -1.328", "Nb 1.887 0.000 -2.661", "Nb -1.887 0.000 2.661", "Nb 0.000 4.672 0.000", "Nb 3.815 0.000 2.699", "Nb -3.815 0.000 -2.699", "Nb -3.820 2.335 1.343", "Nb 3.820 -2.335 -1.343", "Nb -3.820 -2.335 1.343", "Nb 3.820 2.335 -1.343", "Nb -0.003 -2.334 4.053", "Nb 0.003 -2.334 -4.053", "Nb -0.003 2.334 4.053", "Nb 0.003 2.334 -4.053"]}, "run_times": ["r²SCAN relaxation of the perfect crystal, in the DFT code (1 atoms): 10 s on 8 vCPUs (AMD EPYC).", "a search of a boundary's structures on the learned potential PET-MAD (26 atoms): 52 s on 16 vCPUs (AMD EPYC).", "r²SCAN relaxation of a fault, with single points of it and of the perfect crystal, in the DFT code (26 atoms): 2,596 s on 16 vCPUs (Intel Xeon).", "a search of a guest's sites and forms on the learned potential PET-MAD (156 atoms): 37 s on 16 vCPUs (Intel Xeon).", "r²SCAN runs of the wide cell without a guest, in the DFT code, 2 runs (156 atoms): 423 to 1,792 s each on 16 vCPUs (AMD EPYC 9755, Intel Xeon).", "r²SCAN relaxation and single point of a guest at one site, in the DFT code, 5 runs (156 atoms): 1,080 to 1,823 s each on 32 vCPUs (AMD EPYC, AMD EPYC 9755, Intel Xeon).", "PBEsol search for the perfect crystal's volume, in the DFT code (1 atoms): 4 s on 8 vCPUs (AMD EPYC).", "PBEsol single points on r²SCAN's structures, in the DFT code, 3 runs (156 atoms): 1,087 to 2,695 s each on 16 vCPUs (AMD EPYC 9755, Intel Xeon).", "RPBE search for the perfect crystal's volume, in the DFT code (1 atoms): 4 s on 8 vCPUs (AMD EPYC).", "RPBE single points on r²SCAN's structures, in the DFT code, 3 runs (156 atoms): 1,133 to 2,027 s each on 16 vCPUs (AMD EPYC 9755, Intel Xeon 6975P-C)."]}